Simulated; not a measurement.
{"formula": "YIr6Ge3Si", "space_group": "P-6m2", "property": "orbital make-up of the electronic states", "method": {"name": "r²SCAN, with Löwdin's projections of the states", "program": "our DFT code", "known_error": "In our tests on 61 crystals, our DFT code and VASP agreed within 0.05 eV on a centre and 1 point on a share nine times in ten, but another choice of orbitals often changes a share by 10 to 60% of itself, and typically moves a centre by 0.1 eV, or by 0.3 for an early metal's d and 0.7 for a metal's p."}, "notes": ["Our DFT code projects the states on free atoms' orbitals, made orthogonal by Löwdin's method, and our own script averages over energy, so counts and shares are approximate.", "A shell's centre is the mean energy of the middle 80% of its filled states, over all its element's atoms, and its marks are the means around their 10% and 90% points. Its count includes its share of the bonds, so a formally empty shell has one too.", "Energies are from the Fermi level, and states are counted down to −12 eV, or −17 for Y 4d, Ge 4s, Ge 4p and Si 3p. A shell may have gaps between its marks, so its centre is a mean and needn't be a level. Weight in a distant band can pull a mark far out, and the centre too.", "Densities of states are of both spins, and are converged to about 5%, except beside narrow peaks and in dips. Those at the Fermi level are averaged over about 0.1 eV, so beside a steep edge they take in its tail.", "The rest of the states lies in shells that aren't named, such as most elements' outer s, or in no orbital, as between the atoms. Most metals' empty p shells aren't projected on, so their neighbours' counts and shares take in part of that weight.", "The d shell of Y is wide enough to take in part of the neighbours' states, so its weight in the filled states and at the Fermi level can be too high.", "These states are calculated without spin–orbit coupling, which would split Ir 5d."], "values": {"filled_shells": {"Y 4d": {"electrons_per_atom": 2.1, "centre_eV": -3.28, "lower_mark_eV": -8.5, "upper_mark_eV": -0.8}, "Ir 5d": {"electrons_per_atom": 8.1, "centre_eV": -3.37, "lower_mark_eV": -6.3, "upper_mark_eV": -1.2}, "Ge 4s": {"electrons_per_atom": 1.3, "centre_eV": -9.94, "lower_mark_eV": -12.0, "upper_mark_eV": -4.3}, "Ge 4p": {"electrons_per_atom": 2.8, "centre_eV": -4.67, "lower_mark_eV": -7.9, "upper_mark_eV": -1.6}, "Si 3p": {"electrons_per_atom": 2.8, "centre_eV": -5.67, "lower_mark_eV": -7.8, "upper_mark_eV": -2.1}}, "states_at_the_fermi_level_per_eV_per_atom": 0.32, "mean_states_per_eV_per_atom_in_ranges_from_the_fermi_level": {"−1.5 to 0 eV": 0.57, "−0.3 to 0 eV": 0.31, "0 to 0.3 eV": 0.33, "0 to 1.5 eV": 0.36}, "shares_at_the_fermi_level_percent": {"Ir 5d": 74, "Ge 4p": 9, "Y 4d": 6, "Si 3p": 3, "Ge 4s": 2, "the rest": 7}, "states_at_the_fermi_level_per_eV_per_atom_of_its_element": {"Y 4d": 0.22, "Ir 5d": 0.44, "Ge 4s": 0.021, "Ge 4p": 0.11, "Si 3p": 0.11}}, "structure": {"cell": {"a": 7.113, "c": 3.858}, "sites": [["Y", "1a", 0, 0, 0], ["Ir", "3j", 0.5303, 0.4697, 0], ["Ir", "3k", 0.2018, 0.7982, 0.5], ["Ge", "3k", 0.8058, 0.1942, 0.5], ["Si", "1c", "1/3", "2/3", 0]], "relaxed_in": "r²SCAN", "starting_structure": "a guess, made by putting other elements into another crystal's structure, and relaxing or resizing it with learned potentials"}, "ground_state": {"method": "r²SCAN", "program": "our DFT code", "energy_above_hull_meV_per_atom": 0, "magnetic_order": "none"}, "notes_on_the_results": {"notes": ["Within 1.5 eV of the Fermi level the density of states, per eV and atom and averaged over about 0.1 eV, is highest (1.20) at −1.45 eV. Within 1.5 eV of the Fermi level it is lowest (0.24) at the upper end of that range."]}, "run_times": {"this_property": ["Our DFT code, r²SCAN single point with density of states (11 atoms, 324 k-points, 2,057-point k-mesh for the density of states): 22 s on 16 vCPUs (AMD EPYC)."]}}